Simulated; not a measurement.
{"material": "P4₂/m PdS(101) on Fm-3m ZrO₂(110)", "family": "junctions of semiconductors and insulators", "design": {"substrate": "ZrO2 Fm-3m", "film": "PdS", "fit": 1}, "method": "One abrupt interface between two stoichiometric slabs in vacuum, at 0 K, with the film strained to the substrate. Indices are on the axes of each space group's standard setting. Each crystal was relaxed beforehand in r²SCAN+rVV10 in VASP. The learned potential PET-MAD ranked its faces and endings, and with D3 chose the arrangement, and but for magnetic metals and some other magnets set the film's thinning and inner displacements and each slab's far face, which DFT holds as they are. r²SCAN+rVV10 in our DFT code (PAW, 480 eV, dipole correction) relaxed up to 6 Å on each side of the interface, and the same atoms of each slab alone, for up to three pairs of endings. The values are those of the pair with the highest work of separation less the cost of its two cuts, which is the potential's less what the bare slabs gain in DFT. Band edges are those of the unstrained bulk crystals in HSE06, plus any spin–orbit shift from r²SCAN in VASP, lined up by the atoms' potentials in each slab's middle, and followed to the interface along any field there.", "check_against_measurements": {"summary": "The valence offsets were compared with published measurements on 103 pairs, whatever face was measured, and the conduction offsets on 40, many of them derived from measured gaps. They were 0.91 and 0.93 eV off (root mean square). Half of the valence offsets were within 0.38 eV, but 19 missed by over 1 eV, and the worst by 3.9 eV. Sorted afterwards, those with a face that is said to be made neutral by a partly filled plane, or with a warning of a field, did no better than predicting no change, and those with a gap of over 6 eV were about 1.2 eV off. The work and the dipole are unchecked. About a fifth of the library was added after this comparison: most of its magnets, ordered alloys and semimetals, every crystal of over 24 atoms, and those with Pr, Nd or a noble gas.", "properties": {"valence offset": {"bar": "missed, with a mean error in a change of 0.92 eV, against a bar of 0.35 and 1.76 for predicting no change", "least_change_taken_as_resolved": "0.95 eV"}, "conduction offset": {"bar": "missed, with a mean error in a change of 0.70 eV, against a bar of 0.35 and 1.42 for predicting no change", "least_change_taken_as_resolved": "0.95 eV"}}}, "known_limit": "Our DFT code often warns that a k-mesh, which is shifted off Γ, lacks the crystal's symmetry. For 107 bulk crystals with that warning, the HSE06 gaps were within 0.1 eV of VASP's. Its effect on the slabs is untested.", "warnings": ["Nothing tests how far the two crystals would react in time, or whether this interface could be grown. Other faces, endings or oxygen contents can give very different values."], "caution": "Some of these results are doubtful; see the notes after them.", "substrate": {"formula": "ZrO2", "space_group": "Fm-3m", "lattice_lengths_A": [5.081, 5.081, 5.081], "face": "(110)", "cells_in_the_ending": 1, "outer_planes_before_relaxing": "ZrO₂, ZrO₂ at 1.8 Å", "on_the_relaxed_bare_face": "each element's outermost atom lies at a depth of 0.0 Å for O and 0.3 Å for Zr", "hse06_gap_eV": 5.0, "r2scan_rvv10_gap_without_spin_orbit_coupling_eV": 3.89, "spin_orbit_coupling_included": true, "bare_ionisation_energy_eV": 6.54, "bare_electron_affinity_eV": 1.54}, "film": {"formula": "PdS", "space_group": "P4_2/m", "lattice_lengths_A": [6.448, 6.448, 6.615], "face": "(101)", "cells_in_the_ending": 1, "outer_planes_before_relaxing": "PdS₂, Pd₂ at 1.0 Å, Pd₂S₂ at 2.1 Å, S₂ at 2.3 Å (the cut goes through a plane of Pd₂S₂, and leaves it partly filled, with PdS₂)", "on_the_relaxed_bare_face": "each element's outermost atom lies at a depth of 0.0 Å for S and 0.1 Å for Pd", "note": "The lattice lengths are the unstrained crystal's, and the bare levels the strained film's.", "hse06_gap_eV": 0.88, "r2scan_rvv10_gap_without_spin_orbit_coupling_eV": 0.17, "spin_orbit_coupling_included": true, "bare_ionisation_energy_eV": 6.28, "bare_electron_affinity_eV": 5.4}, "fit": "1 cell of PdS(101) on 3 of ZrO₂(110), with [010] along [1-1-2], in 54.8 Å² and 179 atoms; the film is strained by −3.5% and −4.7% in the plane and +5.1% along its normal", "values": {"valence_offset_eV": 0.79, "conduction_offset_eV": -3.32, "work_of_separation_J_per_m2": 1.03, "shortest_distance_across_A": 2.08, "interface_dipole_eV": 0.54, "alignment": "straddling (type I), with the lower conduction edge in PdS and the higher valence edge in PdS"}, "standard_errors": {}, "definitions": {"valence_offset_eV": "The film's valence edge less the substrate's.", "conduction_offset_eV": "The film's conduction edge less the substrate's.", "work_of_separation_J_per_m2": "The energy to part the interface into two relaxed slabs, with the film still strained.", "shortest_distance_across_A": "The shortest distance between an atom of the substrate and one of the film.", "interface_dipole_eV": "How far joining raises the film's levels against the substrate's, from where a common vacuum level puts them."}, "search": ["the learned potential PET-MAD, with D3's dispersion, relaxed 32 placings of 2 pairs of endings, and has a work of separation of 1.12 J/m² for this one", "ZrO₂ ends, before relaxing and in one cell of its face, in ZrO₂, ZrO₂ at 1.8 Å", "PdS ends, before relaxing and in one cell of its face, in PdS₂, Pd₂ at 1.0 Å, Pd₂S₂ at 2.1 Å, S₂ at 2.3 Å (the cut goes through a plane of Pd₂S₂, and leaves it partly filled, with PdS₂)"], "other_endings": ["in the same DFT with PdS ending in PdS, S at 0.3 Å, Pd₂ at 1.3 Å, PdS₂ at 2.2 Å (the cut goes through a plane of Pd₂S₂, and leaves it partly filled, with PdS), which ranks 0.22 J/m² behind: valence offset +2.17 eV, conduction offset −1.94 eV, dipole +2.55 eV and work of separation 0.78 J/m², with a bare ionisation energy of 6.92 eV for PdS and Pd–O nearest across (its joined cell's furthest atom, of S, moved 1.79 Å; less sure, for a rearranged joined cell and a rearranged bare slab)"], "bonding": "shortest distance across 2.08 Å (Pd–O, the film's atom first); contacts within 1.17 times their covalent radii and 0.7 Å of both atoms' shortest: Pd–O 1.8 per nm² at 2.08 Å, S–Zr 3.7 per nm² at 2.62–2.78 Å", "structure": {"cell_A": [[3.593, 5.081, 0.0], [-7.185, 5.081, 0.0], [0.0, 0.0, 57.6]], "symbols": "Zr O O Zr O O Zr O O Zr O O Zr O O Zr O O Zr O O Zr O O Zr O O Zr O O Zr O O Zr O O Zr O O Zr O O Zr O O Zr O O Zr O O Zr O O Zr O O Zr O O Zr O O Zr O O Zr O O Zr O O Zr O O Zr O O Zr O O Zr O O Zr O O Zr O O Zr O O Zr O O Zr O O Pd S S Pd Pd S S Pd Pd S S Pd Pd S S Pd Pd S S Pd Pd S S Pd Pd S S Pd Pd S S Pd Pd S S Pd Pd S S Pd Pd S S Pd Pd S S Pd Pd S S Pd Pd S S Pd Pd S S Pd Pd S S Pd Pd S S Pd Pd S S Pd Pd S S Pd Pd S S Pd", "substrate_atoms": 99, "positions_from_the_learned_potential_A": [[-3.59, 5.08, 7.16], [-1.8, 6.31, 6.89], [-5.39, 3.86, 6.89], [-1.79, 7.62, 8.55], [-3.59, 8.88, 8.73], [-3.59, 6.35, 8.73], [-3.59, 5.08, 10.6], [-1.8, 6.35, 10.52], [-5.39, 3.82, 10.52], [-1.8, 7.62, 12.31], [-3.59, 8.89, 12.31], [-3.59, 6.35, 12.31], [-3.59, 5.08, 14.11], [-1.8, 6.35, 14.11], [-5.39, 3.81, 14.11], [-1.8, 7.62, 15.9], [-3.59, 8.89, 15.9], [-3.59, 6.35, 15.9], [-3.59, 5.08, 17.7], [-1.8, 6.35, 17.7], [-5.39, 3.81, 17.7], [-1.8, 7.62, 19.5], [-3.59, 8.89, 19.5], [-3.59, 6.35, 19.5], [-3.59, 5.06, 21.24], [-1.8, 6.1, 21.21], [-1.79, 8.66, 21.34], [-1.82, 7.72, 23.31], [-3.62, 9.09, 23.09], [-3.58, 6.57, 23.07], [-3.64, 5.22, 24.72], [-1.8, 6.24, 24.89], [-1.87, 8.92, 24.94], [-3.59, 10.16, 7.16], [-5.39, 6.31, 6.89], [1.8, 3.86, 6.89], [-5.39, 7.62, 8.55], [0.0, 3.8, 8.73], [0.0, 1.27, 8.73], [3.59, 5.08, 10.6], [-5.39, 6.35, 10.52], [1.8, 3.82, 10.52], [1.8, 2.54, 12.31], [0.0, 3.81, 12.31], [-0.0, 1.27, 12.31], [0.0, 0.0, 14.11], [-5.39, 6.35, 14.11], [1.8, 3.81, 14.11], [1.8, 2.54, 15.9], [0.0, 3.81, 15.9], [-0.0, 1.27, 15.9], [0.0, 0.0, 17.7], [-5.39, 6.35, 17.7], [1.8, 3.81, 17.7], [1.8, 2.54, 19.5], [0.0, 3.81, 19.5], [-0.0, 1.27, 19.5], [-3.58, 10.12, 21.23], [-5.39, 6.11, 21.25], [1.79, 3.59, 21.3], [1.81, 2.67, 23.3], [0.0, 3.99, 23.07], [0.02, 1.47, 23.15], [-0.01, 0.13, 24.75], [-5.35, 6.31, 24.87], [1.8, 3.84, 24.98], [0.0, 5.08, 7.16], [1.8, 6.31, 6.89], [-1.8, 3.86, 6.89], [-1.79, 2.54, 8.55], [-3.59, 3.8, 8.73], [0.0, 6.35, 8.73], [-0.0, 5.08, 10.6], [-1.8, 1.27, 10.52], [-1.8, 3.82, 10.52], [-1.8, 2.54, 12.31], [-3.59, 3.81, 12.31], [-0.0, 6.35, 12.31], [-0.0, 5.08, 14.11], [-1.8, 1.27, 14.11], [-1.8, 3.81, 14.11], [-1.8, 2.54, 15.9], [-3.59, 3.81, 15.9], [-0.0, 6.35, 15.9], [-0.0, 5.08, 17.7], [1.8, 6.35, 17.7], [-1.8, 3.81, 17.7], [-1.8, 2.54, 19.5], [-3.59, 3.81, 19.5], [-0.0, 6.35, 19.5], [-0.0, 5.06, 21.22], [1.81, 6.13, 21.32], [-1.81, 3.58, 21.31], [-1.81, 2.56, 23.21], [-3.55, 3.98, 23.14], [-0.05, 6.54, 23.06], [-0.01, 5.16, 24.68], [1.72, 6.26, 24.83], [-1.63, 3.7, 25.0], [-4.23, 9.08, 50.58], [1.28, 5.59, 50.71], [-2.63, 7.49, 50.58], [-0.31, 4.47, 49.48], [-4.31, 3.18, 49.49], [-5.5, 6.27, 48.95], [-2.16, 3.35, 48.65], [-1.37, 1.19, 48.63], [-3.2, 6.26, 48.65], [-4.18, 9.22, 48.35], [-0.93, 6.29, 48.31], [-5.71, 4.5, 47.41], [1.33, 2.93, 47.38], [-3.7, 5.27, 46.57], [-0.56, 1.88, 46.55], [-2.17, 3.55, 46.31], [-0.5, 6.31, 45.99], [-2.12, 7.95, 45.74], [1.04, 4.59, 45.75], [-3.99, 6.85, 44.89], [3.04, 5.39, 44.87], [-1.77, 3.66, 44.0], [-5.71, 5.74, 43.82], [-4.88, 3.6, 43.72], [0.51, 3.61, 43.72], [-0.45, 6.55, 43.62], [-4.4, 8.63, 43.44], [-2.02, 1.82, 42.57], [-2.18, 5.44, 42.55], [-0.03, 2.62, 41.68], [-4.05, 4.38, 41.69], [-5.67, 6.01, 41.46], [-4.0, 8.75, 41.13], [1.57, 5.31, 40.89], [-2.45, 7.06, 40.9], [-0.31, 4.24, 40.04], [-0.46, 7.86, 40.01], [-5.27, 6.13, 39.14], [-2.03, 3.14, 38.97], [-1.19, 1.0, 38.87], [-2.99, 6.08, 38.87], [-3.96, 9.02, 38.76], [-0.71, 6.03, 38.59], [-5.52, 4.3, 37.71], [1.51, 2.84, 37.69], [-3.53, 5.1, 36.83], [-0.36, 1.77, 36.84], [-1.98, 3.41, 36.61], [-0.31, 6.15, 36.27], [-1.93, 7.78, 36.04], [1.24, 4.45, 36.05], [-3.81, 6.72, 35.19], [3.23, 5.26, 35.16], [-1.58, 3.52, 34.29], [-5.53, 5.61, 34.11], [-4.69, 3.47, 34.01], [0.69, 3.48, 34.01], [-0.27, 6.42, 33.91], [-4.21, 8.5, 33.73], [-1.84, 1.69, 32.86], [-1.99, 5.31, 32.84], [0.15, 2.49, 31.97], [-3.85, 4.22, 31.98], [-5.49, 5.85, 31.75], [-3.82, 8.6, 31.43], [1.74, 5.17, 31.2], [-2.24, 6.91, 31.18], [-0.13, 4.13, 30.33], [-0.26, 7.68, 30.29], [-5.05, 5.88, 29.46], [-1.79, 2.94, 29.3], [-1.05, 0.78, 29.14], [-2.77, 5.94, 29.14], [-3.82, 8.82, 29.09], [-0.47, 5.88, 28.76], [-5.33, 3.95, 28.2], [1.66, 2.57, 28.11], [-3.37, 4.76, 27.25], [-0.11, 1.5, 27.12], [-1.72, 3.22, 27.03]], "relaxed_positions_A": [[-3.59, 5.08, 7.16], [-1.8, 6.31, 6.89], [-5.39, 3.86, 6.89], [-1.79, 7.62, 8.55], [-3.59, 8.88, 8.73], [-3.59, 6.35, 8.73], [-3.59, 5.08, 10.6], [-1.8, 6.35, 10.52], [-5.39, 3.82, 10.52], [-1.8, 7.62, 12.31], [-3.59, 8.89, 12.31], [-3.59, 6.35, 12.31], [-3.59, 5.08, 14.11], [-1.8, 6.35, 14.11], [-5.39, 3.81, 14.11], [-1.8, 7.62, 15.9], [-3.59, 8.89, 15.9], [-3.59, 6.35, 15.9], [-3.59, 5.08, 17.7], [-1.8, 6.35, 17.7], [-5.39, 3.81, 17.7], [-1.8, 7.62, 19.5], [-3.59, 8.89, 19.5], [-3.59, 6.35, 19.5], [-3.59, 5.06, 21.24], [-1.8, 6.1, 21.23], [-1.79, 8.66, 21.35], [-1.81, 7.71, 23.3], [-3.63, 9.08, 23.11], [-3.59, 6.56, 23.06], [-3.64, 5.22, 24.7], [-1.8, 6.25, 24.9], [-1.85, 8.93, 24.95], [-3.59, 10.16, 7.16], [-5.39, 6.31, 6.89], [1.8, 3.86, 6.89], [-5.39, 7.62, 8.55], [0.0, 3.8, 8.73], [0.0, 1.27, 8.73], [3.59, 5.08, 10.6], [-5.39, 6.35, 10.52], [1.8, 3.82, 10.52], [1.8, 2.54, 12.31], [0.0, 3.81, 12.31], [0.0, 1.27, 12.31], [0.0, 0.0, 14.11], [-5.39, 6.35, 14.11], [1.8, 3.81, 14.11], [1.8, 2.54, 15.9], [0.0, 3.81, 15.9], [0.0, 1.27, 15.9], [0.0, 0.0, 17.7], [-5.39, 6.35, 17.7], [1.8, 3.81, 17.7], [1.8, 2.54, 19.5], [0.0, 3.81, 19.5], [0.0, 1.27, 19.5], [-3.58, 10.12, 21.23], [-5.39, 6.11, 21.25], [1.79, 3.58, 21.31], [1.81, 2.66, 23.31], [-0.0, 3.98, 23.09], [0.02, 1.46, 23.13], [0.0, 0.12, 24.74], [-5.35, 6.32, 24.88], [1.79, 3.84, 25.01], [0.0, 5.08, 7.16], [1.8, 6.31, 6.89], [-1.8, 3.86, 6.89], [-1.79, 2.54, 8.55], [-3.59, 3.8, 8.73], [0.0, 6.35, 8.73], [-0.0, 5.08, 10.6], [-1.8, 1.27, 10.52], [-1.8, 3.82, 10.52], [-1.8, 2.54, 12.31], [-3.59, 3.81, 12.31], [0.0, 6.35, 12.31], [0.0, 5.08, 14.11], [-1.8, 1.27, 14.11], [-1.8, 3.81, 14.11], [-1.8, 2.54, 15.9], [-3.59, 3.81, 15.9], [0.0, 6.35, 15.9], [0.0, 5.08, 17.7], [1.8, 6.35, 17.7], [-1.8, 3.81, 17.7], [-1.8, 2.54, 19.5], [-3.59, 3.81, 19.5], [0.0, 6.35, 19.5], [-0.01, 5.05, 21.22], [1.8, 6.14, 21.33], [-1.79, 3.58, 21.31], [-1.8, 2.55, 23.2], [-3.54, 3.97, 23.14], [-0.04, 6.53, 23.07], [-0.01, 5.17, 24.69], [1.73, 6.28, 24.83], [-1.65, 3.73, 25.01], [-4.2, 9.09, 50.59], [1.31, 5.6, 50.72], [-2.61, 7.5, 50.59], [-0.29, 4.48, 49.49], [-4.29, 3.19, 49.5], [-5.48, 6.28, 48.96], [-2.13, 3.36, 48.66], [-1.35, 1.2, 48.64], [-3.18, 6.27, 48.66], [-4.16, 9.23, 48.35], [-0.91, 6.3, 48.31], [-5.68, 4.51, 47.41], [1.35, 2.94, 47.39], [-3.68, 5.28, 46.58], [-0.54, 1.89, 46.56], [-2.14, 3.56, 46.32], [-0.47, 6.32, 45.99], [-2.1, 7.96, 45.75], [1.06, 4.6, 45.76], [-3.97, 6.86, 44.9], [3.06, 5.4, 44.87], [-1.75, 3.66, 44.0], [-5.69, 5.75, 43.83], [-4.86, 3.61, 43.73], [0.53, 3.61, 43.73], [-0.43, 6.56, 43.62], [-4.37, 8.64, 43.45], [-2.0, 1.83, 42.58], [-2.15, 5.45, 42.55], [-0.01, 2.63, 41.69], [-4.02, 4.39, 41.7], [-5.65, 6.02, 41.47], [-3.97, 8.76, 41.13], [1.59, 5.32, 40.9], [-2.42, 7.07, 40.91], [-0.28, 4.25, 40.05], [-0.44, 7.87, 40.02], [-5.25, 6.14, 39.15], [-2.0, 3.15, 38.97], [-1.17, 1.01, 38.87], [-2.97, 6.09, 38.87], [-3.93, 9.03, 38.77], [-0.69, 6.04, 38.59], [-5.5, 4.31, 37.72], [1.53, 2.85, 37.7], [-3.51, 5.11, 36.83], [-0.34, 1.78, 36.84], [-1.96, 3.42, 36.61], [-0.29, 6.16, 36.28], [-1.91, 7.79, 36.05], [1.26, 4.46, 36.06], [-3.78, 6.73, 35.19], [3.25, 5.27, 35.17], [-1.56, 3.53, 34.3], [-5.5, 5.62, 34.12], [-4.67, 3.48, 34.02], [0.72, 3.48, 34.02], [-0.25, 6.43, 33.92], [-4.19, 8.51, 33.74], [-1.82, 1.7, 32.87], [-1.97, 5.32, 32.85], [0.16, 2.51, 31.97], [-3.84, 4.24, 31.98], [-5.49, 5.88, 31.75], [-3.82, 8.61, 31.43], [1.75, 5.18, 31.2], [-2.23, 6.93, 31.2], [-0.13, 4.15, 30.34], [-0.23, 7.69, 30.32], [-5.06, 5.92, 29.44], [-1.78, 2.95, 29.29], [-1.04, 0.8, 29.14], [-2.77, 5.98, 29.15], [-3.82, 8.83, 29.09], [-0.47, 5.92, 28.8], [-5.32, 3.98, 28.21], [1.68, 2.57, 28.06], [-3.37, 4.79, 27.27], [-0.13, 1.53, 27.13], [-1.73, 3.25, 27.04]], "largest_force_eV_per_A": 0.013}, "notes_on_the_results": {"warnings": ["PdS's bare levels, and so the dipole, are those of its partly filled plane, and may be far from a real surface's. So may the line-up, where the crystals hardly bond."]}, "run_times": ["structure search with the learned potential PET-MAD and D3 (179 atoms): 523 s on 16 vCPUs (AMD EPYC).", "r²SCAN+rVV10 potentials and edges of a bulk crystal in our DFT code, 2 runs (3 to 16 atoms): 3 to 8 s each on 16 vCPUs (AMD EPYC, Intel Xeon).", "HSE06 band edges of a bulk crystal in our DFT code, 2 runs (3 to 16 atoms): 7 to 10 s each on 16 vCPUs (AMD EPYC, Intel Xeon).", "r²SCAN+rVV10 relaxation of a slab in our DFT code, 5 runs (80 to 179 atoms): 139 to 2,986 s each on 16 vCPUs (Intel Xeon).", "r²SCAN+rVV10 single point of a slab in our DFT code, 5 runs (80 to 179 atoms): 59 to 692 s each on 16 vCPUs (AMD EPYC, Intel Xeon)."]}